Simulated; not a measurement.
{"series": "Adsorption of ZnEt2 on NHx-ended nitrides", "what_changes": "the nitride", "about": "These values are gathered from the members' own records, and the series may have further members that aren't given here. A pair of members is compared in the methods that have both. The methods disagree on it if two put it in opposite orders, each by more than any stated margin, and it's otherwise too close to tell if one is within that margin. Signs are counted likewise. A percentage is null where the mean size is within the margin. Agreement between methods doesn't show that they're right.", "quantities": [{"quantity": "adsorption energy, in eV", "methods_and_checks": ["Plane-wave PAW DFT, with one adsorbate in a periodic slab's cell. A learned potential proposed the poses, r²SCAN+rVV10 relaxed the best, and the other functionals took its lowest structure, which they relaxed again on metals and left as it was elsewhere, so another form may be lower in them. Each value is for the lowest structure found in which the adsorbate stays whole, counted from the clean slab and the free adsorbate, and is negative for binding. A member that reacted in every start, or in effect in its lowest structure, is missing. Reactions weren't searched for and no barrier was calculated, so a member with no remark on a lower product may be only metastable too. Members can also differ in their cell, as each one's coverage shows, and unlike surfaces in their slab's thickness and in how fully they're ended."], "members": [{"member": "AlN(0001), with NH₂ on three in four of the top Al atoms and NH₃ on the rest", "note": "1.0 per nm²; no bond to the surface; its class is unchecked against measurements", "r²SCAN+rVV10": -0.59, "rev-vdW-DF2": -0.47, "RPBE-D3": -0.64, "HSE06-D3": -0.62, "ωB97M-V": -0.63}, {"member": "β-Si₃N₄(0001) with 6.0 NH₂ and 6.0 NH per nm²", "note": "0.7 per nm²; Zn bonded to the surface's N at 2.21 Å; its class is unchecked against measurements", "r²SCAN+rVV10": -0.75, "rev-vdW-DF2": -0.52, "RPBE-D3": -0.74, "HSE06-D3": -0.77, "ωB97M-V": -0.76}, {"member": "TiN(111), with a full layer of NH in the places of the next N", "note": "0.7 per nm²; no bond to the surface; its class is unchecked against measurements", "r²SCAN+rVV10": -0.6, "rev-vdW-DF2": -0.5, "vdW-DF2": -0.51}, {"member": "GaN(0001), with NH₂ on three in four of the top Ga atoms and NH₃ on the rest", "note": "1.0 per nm²; no bond to the surface; its class is unchecked against measurements", "r²SCAN+rVV10": -0.58, "rev-vdW-DF2": -0.44, "RPBE-D3": -0.59, "HSE06-D3": -0.6, "ωB97M-V": -0.61}, {"member": "θ-TaN(0001), with a full layer of NH in the places of the next N", "note": "1.1 per nm²; no bond to the surface; its class is unchecked against measurements", "r²SCAN+rVV10": -0.63, "rev-vdW-DF2": -0.52, "vdW-DF2": -0.54}], "agreement": {"margin": 0.05, "all methods": {"on_each_member's_sign": {"agree": 5, "disagree": 0}, "on_each_pair's_order": {"agree": 1, "disagree": 0, "too_close_to_tell": 9}}, "rev-vdW-DF2 against r²SCAN+rVV10": {"on_each_member's_sign": {"agree": 5, "disagree": 0}, "on_each_pair's_order": {"agree": 1, "disagree": 0, "too_close_to_tell": 9}, "mean_difference": 0.14, "mean_absolute_difference_as_percent_of_the_mean_size": 22.2, "mean_absolute_difference_in_changes_between_members_as_percent_of_their_mean_size": 76.3}, "RPBE-D3 against r²SCAN+rVV10": {"on_each_member's_sign": {"agree": 3, "disagree": 0}, "on_each_pair's_order": {"agree": 2, "disagree": 0, "too_close_to_tell": 1}, "mean_difference": -0.0167, "mean_absolute_difference_as_percent_of_the_mean_size": 3.6, "mean_absolute_difference_in_changes_between_members_as_percent_of_their_mean_size": 35.3}, "HSE06-D3 against r²SCAN+rVV10": {"on_each_member's_sign": {"agree": 3, "disagree": 0}, "on_each_pair's_order": {"agree": 2, "disagree": 0, "too_close_to_tell": 1}, "mean_difference": -0.0233, "mean_absolute_difference_as_percent_of_the_mean_size": 3.6, "mean_absolute_difference_in_changes_between_members_as_percent_of_their_mean_size": 5.9}, "ωB97M-V against r²SCAN+rVV10": {"on_each_member's_sign": {"agree": 3, "disagree": 0}, "on_each_pair's_order": {"agree": 2, "disagree": 0, "too_close_to_tell": 1}, "mean_difference": -0.0267, "mean_absolute_difference_as_percent_of_the_mean_size": 4.2, "mean_absolute_difference_in_changes_between_members_as_percent_of_their_mean_size": 17.6}, "vdW-DF2 against r²SCAN+rVV10": {"on_each_member's_sign": {"agree": 2, "disagree": 0}, "on_each_pair's_order": {"agree": 0, "disagree": 0, "too_close_to_tell": 1}, "mean_difference": 0.09, "mean_absolute_difference_as_percent_of_the_mean_size": 14.6, "mean_absolute_difference_in_changes_between_members_as_percent_of_their_mean_size": null}}}]}